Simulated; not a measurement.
{"material": "I4/m Ti₅Te₄(110) on R-3m Ba₂NF(10-14)", "family": "metals on semiconductors and insulators", "design": {"substrate": "Ba2NF", "film": "Ti5Te4", "fit": 1}, "method": "One abrupt interface between two stoichiometric slabs in vacuum, at 0 K, with the film strained to the substrate. Indices are on the axes of each space group's standard setting. Each crystal was relaxed beforehand in r²SCAN+rVV10 in VASP. The learned potential PET-MAD ranked its faces and endings, and with D3 chose the arrangement, and but for magnetic metals and some other magnets set the film's thinning and inner displacements and each slab's far face, which DFT holds as they are. r²SCAN+rVV10 in our DFT code (PAW, 480 eV, dipole correction) relaxed up to 6 Å on each side of the interface, and the same atoms of each slab alone, for up to three pairs of endings. The values are those of the pair with the highest work of separation less the cost of its two cuts, which is the potential's less what the bare slabs gain in DFT. Band edges are those of the unstrained bulk crystals in HSE06, plus any spin–orbit shift from r²SCAN in VASP, lined up by the atoms' potentials in each slab's middle, and followed to the interface along any field there.", "check_against_measurements": {"summary": "The barriers were compared with published measurements on 249 pairs, whatever face was measured and with a pair's two barriers related by its measured gap, and were 0.45 eV off for electrons and 0.53 for holes (root mean square), with the largest misses on wide gaps. Their differences between two substrates under one metal beat predicting none, though for electrons only narrowly without the gaps of over 5 eV, but those between two metals on one substrate didn't: they were 0.44 eV off against 0.38, though 70% of those measured at 0.2 eV or more had the right sign. The works were compared with those of 62 pairs, mostly from liquid drops on ceramics or glass and then raised by 28% (the median by which the solid metals' calculated surface energies exceed their liquids' measured surface tensions), and were 0.76 J/m² too high on average, most of all on nitrides, SiC and diamond, and their differences were worse than predicting none (1.04 against 0.54 J/m²). The dipole is unchecked. Where two metals' barriers were calculated to differ by 0.65 eV or more, the measured difference was typically a third of that, so a ranking of metals is the calculation's, and may not hold in real contacts. The 25 electron barriers that were calculated at 0.6 eV or less, with 1.5 eV or more for holes, were 0.5 eV too low on average. About a fifth of the library was added after this comparison: most of its magnets, ordered alloys and semimetals, every crystal of over 24 atoms, and those with Pr, Nd or a noble gas. Eleven electron barriers with those metals, seven of them Cr's, were then 0.77 eV off, or 0.43 without Cr on BN, which was 2.2 eV too low. Three more were stopped unfinished.", "properties": {"electron barrier": {"bar": "missed, with an error in a change of substrate of 0.63 eV, against a bar of 0.40 and 1.31 for predicting no change", "least_change_taken_as_resolved": "0.65 eV"}, "hole barrier": {"bar": "missed, with an error in a change of substrate of 0.80 eV, against a bar of 0.40 and 1.71 for predicting no change", "least_change_taken_as_resolved": "0.8 eV"}}, "failed": {"a barrier's change between two metals on one substrate": "an error of 0.44 eV, against a bar of 0.40 and 0.38 for predicting no change", "work of separation": "an error in a change of 1.04 J/m², against a bar of 0.45 and 0.54 for predicting no change"}}, "known_limit": "Against measurements of liquid metals on crystals with a gap, this method's works of separation did worse than predicting no change. They are those of ideal, clean faces, and can be many times the measured ones, above all on diamond, SiC and nitrides. Our DFT code often warns that a k-mesh, which is shifted off Γ, lacks the crystal's symmetry. For 107 bulk crystals with that warning, the HSE06 gaps were within 0.1 eV of VASP's. Its effect on the slabs is untested.", "warnings": ["Nothing tests how far the two crystals would react in time, or whether this interface could be grown. Other faces, endings or oxygen contents can give very different values."], "caution": "Some of these results are doubtful; see the notes after them.", "substrate": {"formula": "Ba2NF", "space_group": "R-3m", "lattice_lengths_A": [3.977, 3.977, 19.709], "face": "(10-14)", "cells_in_the_ending": 1, "outer_planes_before_relaxing": "Ba₂NF, Ba₂NF at 2.9 Å", "on_the_relaxed_bare_face": "each element's outermost atom lies at a depth of 0.0 Å for Ba, 0.2 Å for F and 0.4 Å for N", "hse06_gap_eV": 1.84, "r2scan_rvv10_gap_without_spin_orbit_coupling_eV": 1.1, "spin_orbit_coupling_included": true, "bare_ionisation_energy_eV": 2.82, "bare_electron_affinity_eV": 0.98}, "film": {"formula": "Ti5Te4", "space_group": "I4/m", "lattice_lengths_A": [10.152, 10.152, 3.738], "face": "(110)", "cells_in_the_ending": 1, "outer_planes_before_relaxing": "TiTe, Te at 0.8 Å, Ti at 2.0 Å, Ti at 2.4 Å", "on_the_relaxed_bare_face": "each element's outermost atom lies at a depth of 0.0 Å for Te and 0.5 Å for Ti", "note": "The lattice lengths are the unstrained crystal's, and the bare levels the strained film's.", "bare_work_function_eV": 3.71}, "fit": "5 cells of Ti₅Te₄(110) on 4 of Ba₂NF(10-14), with [1-13] along [3-2-1-1], in 127.5 Å² and 218 atoms; the film is strained by −0.7% and −4.3% in the plane and +1.9% along its normal", "values": {"electron_barrier_eV": 0.16, "hole_barrier_eV": 1.68, "work_of_separation_J_per_m2": 1.05, "shortest_distance_across_A": 1.81, "interface_dipole_eV": 2.57}, "standard_errors": {"electron_barrier_eV": 0.2, "hole_barrier_eV": 0.2, "interface_dipole_eV": 0.2}, "definitions": {"electron_barrier_eV": "The substrate's conduction edge less the Fermi level.", "hole_barrier_eV": "The Fermi level less the substrate's valence edge.", "work_of_separation_J_per_m2": "The energy to part the interface into two relaxed slabs, with the film still strained.", "shortest_distance_across_A": "The shortest distance between an atom of the substrate and one of the film.", "interface_dipole_eV": "How far joining raises the film's levels against the substrate's, from where a common vacuum level puts them.", "standard_errors": "Rough allowances for tied endings, a field in a slab, charge in r²SCAN's bands or a semimetal's gap on the k-mesh. They aren't statistical, and leave out the method's own error."}, "search": ["the learned potential PET-MAD, with D3's dispersion, relaxed 32 placings, and has a work of separation of 1.20 J/m² for this one", "Ba₂NF ends, before relaxing and in one cell of its face, in Ba₂NF, Ba₂NF at 2.9 Å", "Ti₅Te₄ ends, before relaxing and in one cell of its face, in TiTe, Te at 0.8 Å, Ti at 2.0 Å, Ti at 2.4 Å"], "other_endings": [], "bonding": "shortest distance across 1.81 Å (Ti–N, the film's atom first); contacts within 1.17 times their covalent radii and 0.7 Å of both atoms' shortest: Ti–N 1.6 per nm² at 1.81–1.82 Å, Te–Ba 11.0 per nm² at 3.33–4.13 Å, Ti–Ba 2.4 per nm² at 3.56–3.96 Å", "structure": {"cell_A": [[3.977, 8.015, 0.0], [-11.93, 8.015, 0.0], [0.0, 0.0, 50.4]], "symbols": "Ba N F Ba Ba N F Ba Ba N F Ba Ba N F Ba Ba N F Ba Ba N F Ba Ba N F Ba Ba N F Ba Ba N F Ba Ba N F Ba Ba N F Ba Ba N F Ba Ba N F Ba Ba N F Ba Ba N F Ba Ba N F Ba Ba N F Ba Ba N F Ba Ba N F Ba Ba N F Ba Ba N F Ba Ba N F Ba Ba N F Ba Ba N F Ba Ba N F Ba Ba N F Ba Ba N F Ba Ba N F Ba Ba N F Ba Ba N F Ba Ba N F Ba Ba N F Ba Te Ti Te Ti Ti Ti Te Ti Te Te Ti Te Ti Ti Ti Te Ti Te Te Ti Te Ti Ti Ti Te Ti Te Te Ti Te Ti Ti Ti Te Ti Te Te Ti Te Ti Ti Ti Te Ti Te Te Ti Te Ti Ti Ti Te Ti Te Te Ti Te Ti Ti Ti Te Ti Te Te Ti Te Ti Ti Ti Te Ti Te Te Ti Te Ti Ti Ti Te Ti Te Te Ti Te Ti Ti Ti Te Ti Te", "substrate_atoms": 128, "positions_from_the_learned_potential_A": [[-7.95, 8.53, 7.6], [-5.96, 10.22, 7.94], [-5.95, 14.36, 7.78], [-3.98, 12.16, 7.82], [-5.97, 10.38, 10.49], [-3.98, 12.29, 10.51], [-3.97, 8.25, 10.39], [-5.97, 14.14, 10.61], [-7.95, 12.29, 13.31], [-5.97, 14.18, 13.39], [-5.97, 10.17, 13.39], [-3.98, 8.05, 13.47], [-5.97, 14.26, 16.13], [-3.98, 8.14, 16.21], [-3.98, 12.15, 16.21], [-5.97, 10.03, 16.29], [-7.95, 8.22, 18.95], [-5.97, 10.11, 19.03], [-5.97, 14.12, 19.03], [-3.98, 12.0, 19.11], [-5.97, 10.2, 21.78], [-3.98, 12.08, 21.86], [-3.98, 8.08, 21.86], [-5.97, 13.97, 21.94], [-7.97, 12.14, 24.65], [-5.89, 14.08, 24.83], [-6.08, 10.02, 24.96], [-7.94, 7.81, 24.81], [-6.09, 13.92, 27.54], [-7.72, 7.59, 28.39], [-7.99, 11.99, 27.37], [-5.74, 9.72, 28.04], [-3.97, 8.53, 7.6], [-1.98, 10.22, 7.94], [-5.95, 6.34, 7.78], [-3.98, 4.15, 7.82], [-1.99, 10.38, 10.49], [-3.98, 4.27, 10.51], [0.01, 8.25, 10.39], [-5.97, 6.12, 10.61], [-3.98, 12.29, 13.31], [-5.97, 6.17, 13.39], [-1.99, 10.17, 13.39], [-0.0, 8.05, 13.47], [-5.97, 6.25, 16.13], [-0.0, 8.14, 16.21], [-3.98, 4.13, 16.21], [-1.99, 10.03, 16.29], [-3.98, 8.22, 18.95], [-1.99, 10.11, 19.03], [-5.97, 6.1, 19.03], [-3.98, 3.98, 19.11], [-1.99, 10.2, 21.78], [-3.98, 4.07, 21.86], [0.0, 8.08, 21.86], [-5.97, 5.96, 21.94], [-4.02, 12.13, 24.59], [-6.03, 6.02, 24.79], [-1.89, 10.06, 24.78], [-4.06, 7.93, 24.71], [-5.78, 5.92, 27.49], [-3.95, 8.07, 27.21], [-4.04, 11.76, 27.24], [-2.1, 9.93, 27.47], [0.0, 0.51, 7.6], [-9.94, 10.22, 7.94], [2.0, 6.34, 7.78], [-7.96, 12.16, 7.82], [-9.95, 10.38, 10.49], [-7.95, 12.29, 10.51], [-7.95, 8.25, 10.39], [1.99, 6.12, 10.61], [0.0, 4.28, 13.31], [1.99, 6.17, 13.39], [-9.94, 10.17, 13.39], [-7.95, 8.05, 13.47], [1.99, 6.25, 16.13], [-7.95, 8.14, 16.21], [-7.95, 12.15, 16.21], [-9.94, 10.03, 16.29], [0.0, 0.21, 18.95], [-9.94, 10.11, 19.03], [1.99, 6.1, 19.03], [-7.95, 12.0, 19.11], [-9.94, 10.2, 21.78], [-7.95, 12.08, 21.86], [-7.95, 8.08, 21.86], [1.99, 5.96, 21.94], [0.01, 4.14, 24.66], [1.89, 6.07, 24.92], [-9.83, 10.0, 25.01], [-7.99, 15.93, 24.83], [2.08, 6.08, 27.65], [-0.06, 0.05, 27.34], [0.11, 3.75, 27.31], [-10.07, 9.71, 27.78], [0.0, 8.53, 7.6], [-1.98, 2.2, 7.94], [-1.98, 6.34, 7.78], [-0.01, 4.15, 7.82], [-1.99, 2.36, 10.49], [-0.0, 4.27, 10.51], [0.01, 0.23, 10.39], [-1.99, 6.12, 10.61], [-3.98, 4.28, 13.31], [-1.99, 6.17, 13.39], [-1.99, 2.16, 13.39], [-0.0, 0.04, 13.47], [-1.99, 6.25, 16.13], [-0.0, 0.12, 16.21], [-0.0, 4.13, 16.21], [-1.99, 2.01, 16.29], [0.0, 8.22, 18.95], [-1.99, 2.1, 19.03], [-1.99, 6.1, 19.03], [-0.0, 3.98, 19.11], [-1.99, 2.18, 21.78], [-0.0, 4.07, 21.86], [-0.0, 0.06, 21.86], [-1.99, 5.96, 21.94], [-3.93, 4.16, 24.55], [-1.88, 6.12, 24.74], [-2.07, 2.05, 25.01], [0.03, 7.87, 24.71], [-2.11, 6.17, 27.42], [-0.13, 8.26, 28.4], [-3.85, 3.95, 27.3], [-1.9, 1.91, 27.88], [0.52, 9.0, 42.8], [1.12, 3.3, 42.29], [0.11, 0.8, 42.0], [1.91, 7.7, 40.78], [0.7, 5.09, 40.27], [-0.52, 2.48, 39.89], [1.27, 9.38, 38.68], [0.3, 6.89, 38.01], [-11.09, 9.17, 37.87], [1.32, 7.4, 35.49], [-10.07, 9.68, 35.34], [-0.72, 2.38, 34.75], [1.1, 9.31, 33.49], [1.42, 3.48, 33.14], [0.22, 0.87, 32.66], [2.03, 7.78, 31.38], [-0.37, 8.29, 30.17], [0.08, 2.78, 30.64], [2.11, 5.8, 42.8], [-9.22, 8.11, 42.29], [-6.25, 13.62, 42.0], [-8.43, 12.51, 40.78], [-9.64, 9.9, 40.27], [-6.88, 15.31, 39.89], [2.86, 6.17, 38.68], [-10.04, 11.7, 38.01], [-5.53, 13.98, 37.87], [-9.02, 12.21, 35.49], [-8.48, 6.47, 35.34], [-7.07, 15.19, 34.69], [2.65, 6.07, 33.45], [-8.88, 8.25, 33.1], [-6.15, 13.64, 32.6], [-8.31, 12.57, 31.3], [1.01, 5.29, 31.14], [-10.39, 7.58, 30.67], [-8.23, 10.6, 42.8], [-3.65, 12.92, 42.29], [-4.66, 10.42, 42.0], [-6.84, 9.3, 40.78], [-8.05, 6.7, 40.27], [-5.29, 12.1, 39.89], [-7.48, 10.98, 38.68], [-8.45, 8.5, 38.01], [-3.94, 10.78, 37.87], [-7.43, 9.01, 35.49], [-2.92, 11.28, 35.34], [-5.46, 12.01, 34.67], [-7.69, 10.91, 33.47], [-7.29, 5.07, 33.04], [-4.43, 10.55, 32.57], [-6.66, 9.38, 31.46], [-9.28, 10.03, 31.22], [-4.66, 12.52, 30.49], [-6.64, 7.4, 42.8], [-2.06, 9.71, 42.29], [-3.07, 7.21, 42.0], [-5.25, 6.1, 40.78], [-2.48, 11.51, 40.27], [-3.7, 8.9, 39.89], [-5.89, 7.78, 38.68], [-6.86, 5.29, 38.01], [-2.35, 7.57, 37.87], [-5.84, 5.8, 35.49], [-1.33, 8.08, 35.34], [-3.88, 8.82, 34.68], [-6.02, 7.64, 33.48], [-1.71, 9.87, 33.06], [-3.05, 7.24, 32.62], [-5.23, 6.2, 31.24], [-7.76, 7.25, 30.14], [-3.05, 9.1, 30.59], [-5.05, 4.19, 42.8], [-0.47, 6.51, 42.29], [-1.48, 4.0, 42.0], [-3.66, 2.89, 40.78], [-0.89, 8.3, 40.27], [-2.11, 5.69, 39.89], [-4.3, 4.57, 38.68], [-1.29, 10.1, 38.01], [-0.75, 4.36, 37.87], [-0.28, 10.61, 35.49], [0.27, 4.87, 35.34], [-2.32, 5.59, 34.69], [-4.54, 4.47, 33.38], [-0.15, 6.67, 33.09], [-1.39, 4.0, 32.66], [-3.55, 2.85, 31.29], [-2.15, 11.64, 31.07], [-1.61, 5.9, 30.71]], "relaxed_positions_A": [[-7.95, 8.53, 7.6], [-5.96, 10.22, 7.94], [-5.95, 14.36, 7.78], [-3.98, 12.16, 7.82], [-5.97, 10.38, 10.49], [-3.98, 12.29, 10.51], [-3.97, 8.25, 10.39], [-5.97, 14.14, 10.61], [-7.95, 12.29, 13.31], [-5.97, 14.18, 13.39], [-5.97, 10.17, 13.39], [-3.98, 8.05, 13.47], [-5.97, 14.26, 16.13], [-3.98, 8.14, 16.21], [-3.98, 12.15, 16.21], [-5.97, 10.03, 16.29], [-7.95, 8.22, 18.95], [-5.97, 10.11, 19.03], [-5.97, 14.12, 19.03], [-3.98, 12.0, 19.11], [-5.97, 10.2, 21.78], [-3.98, 12.08, 21.86], [-3.98, 8.08, 21.86], [-5.97, 13.97, 21.94], [-7.99, 12.17, 24.67], [-5.87, 14.1, 24.78], [-6.1, 10.04, 24.67], [-7.92, 7.85, 24.85], [-6.03, 13.91, 27.56], [-7.71, 7.57, 28.36], [-8.02, 12.06, 27.34], [-5.73, 9.71, 28.15], [-3.97, 8.53, 7.6], [-1.98, 10.22, 7.94], [-5.95, 6.34, 7.78], [-3.98, 4.15, 7.82], [-1.99, 10.38, 10.49], [-3.98, 4.27, 10.51], [0.01, 8.25, 10.39], [-5.97, 6.12, 10.61], [-3.98, 12.29, 13.31], [-5.97, 6.17, 13.39], [-1.99, 10.17, 13.39], [0.0, 8.05, 13.47], [-5.97, 6.25, 16.13], [0.0, 8.14, 16.21], [-3.98, 4.13, 16.21], [-1.99, 10.03, 16.29], [-3.98, 8.22, 18.95], [-1.99, 10.11, 19.03], [-5.97, 6.1, 19.03], [-3.98, 3.98, 19.11], [-1.99, 10.2, 21.78], [-3.98, 4.07, 21.86], [0.0, 8.08, 21.86], [-5.97, 5.96, 21.94], [-4.02, 12.13, 24.59], [-6.02, 6.04, 24.71], [-1.89, 10.09, 24.75], [-4.04, 8.02, 24.65], [-5.71, 5.99, 27.49], [-3.97, 8.09, 27.15], [-4.16, 11.75, 27.19], [-2.1, 10.0, 27.47], [0.0, 0.51, 7.6], [-9.94, 10.22, 7.94], [2.0, 6.34, 7.78], [-7.96, 12.16, 7.82], [-9.95, 10.38, 10.49], [-7.95, 12.29, 10.51], [-7.95, 8.25, 10.39], [1.99, 6.12, 10.61], [0.0, 4.28, 13.31], [1.99, 6.17, 13.39], [-9.94, 10.17, 13.39], [-7.95, 8.05, 13.47], [1.99, 6.25, 16.13], [-7.95, 8.14, 16.21], [-7.95, 12.15, 16.21], [-9.94, 10.03, 16.29], [0.0, 0.21, 18.95], [-9.94, 10.11, 19.03], [1.99, 6.1, 19.03], [-7.95, 12.0, 19.11], [-9.94, 10.2, 21.78], [-7.95, 12.08, 21.86], [-7.95, 8.08, 21.86], [1.99, 5.96, 21.94], [0.02, 4.16, 24.67], [1.91, 6.1, 24.7], [-9.82, 10.02, 24.98], [-7.97, 15.98, 24.79], [2.13, 6.21, 27.77], [-0.13, 0.1, 27.29], [0.11, 3.77, 27.27], [-10.11, 9.72, 27.79], [0.0, 8.53, 7.6], [-1.98, 2.2, 7.94], [-1.98, 6.34, 7.78], [-0.01, 4.15, 7.82], [-1.99, 2.36, 10.49], [-0.0, 4.27, 10.51], [0.01, 0.23, 10.39], [-1.99, 6.12, 10.61], [-3.98, 4.28, 13.31], [-1.99, 6.17, 13.39], [-1.99, 2.16, 13.39], [0.0, 0.04, 13.47], [-1.99, 6.25, 16.13], [0.0, 0.12, 16.21], [0.0, 4.13, 16.21], [-1.99, 2.01, 16.29], [0.0, 8.22, 18.95], [-1.99, 2.1, 19.03], [-1.99, 6.1, 19.03], [0.0, 3.98, 19.11], [-1.99, 2.18, 21.78], [0.0, 4.07, 21.86], [0.0, 0.06, 21.86], [-1.99, 5.96, 21.94], [-3.93, 4.19, 24.56], [-1.88, 6.16, 24.68], [-2.07, 2.09, 24.9], [0.07, 7.91, 24.7], [-2.08, 6.25, 27.41], [-0.16, 8.28, 28.35], [-3.84, 3.94, 27.23], [-1.93, 2.0, 27.89], [0.5, 9.0, 42.81], [1.11, 3.3, 42.3], [0.09, 0.8, 42.01], [1.9, 7.7, 40.78], [0.69, 5.09, 40.28], [-0.53, 2.49, 39.9], [1.25, 9.38, 38.69], [0.28, 6.9, 38.02], [-11.11, 9.17, 37.88], [1.3, 7.4, 35.49], [-10.09, 9.68, 35.35], [-0.73, 2.38, 34.75], [1.09, 9.29, 33.48], [1.41, 3.47, 33.14], [0.15, 0.83, 32.68], [1.99, 7.75, 31.35], [-0.39, 8.32, 30.15], [0.04, 2.75, 30.65], [2.09, 5.8, 42.81], [-9.23, 8.11, 42.3], [-6.27, 13.62, 42.01], [-8.44, 12.51, 40.78], [-9.65, 9.9, 40.28], [-6.89, 15.31, 39.9], [2.84, 6.17, 38.69], [-10.06, 11.71, 38.02], [-5.54, 13.98, 37.88], [-9.04, 12.21, 35.49], [-8.5, 6.48, 35.35], [-7.07, 15.2, 34.7], [2.67, 6.11, 33.47], [-8.87, 8.24, 33.1], [-6.14, 13.67, 32.61], [-8.28, 12.59, 31.37], [1.03, 5.21, 31.19], [-10.37, 7.6, 30.66], [-8.25, 10.61, 42.81], [-3.66, 12.92, 42.3], [-4.68, 10.42, 42.01], [-6.85, 9.3, 40.78], [-8.06, 6.7, 40.28], [-5.3, 12.1, 39.9], [-7.49, 10.98, 38.69], [-8.47, 8.5, 38.02], [-3.95, 10.78, 37.88], [-7.45, 9.01, 35.49], [-2.93, 11.29, 35.35], [-5.47, 12.01, 34.68], [-7.65, 10.91, 33.48], [-7.3, 5.09, 33.04], [-4.5, 10.54, 32.58], [-6.7, 9.38, 31.44], [-9.31, 10.1, 31.24], [-4.65, 12.51, 30.49], [-6.66, 7.4, 42.81], [-2.07, 9.72, 42.3], [-3.09, 7.21, 42.01], [-5.26, 6.1, 40.78], [-2.49, 11.51, 40.28], [-3.71, 8.9, 39.9], [-5.9, 7.78, 38.69], [-6.88, 5.29, 38.02], [-2.36, 7.57, 37.88], [-5.86, 5.8, 35.49], [-1.34, 8.08, 35.35], [-3.89, 8.82, 34.67], [-6.06, 7.66, 33.48], [-1.7, 9.83, 33.05], [-3.06, 7.22, 32.62], [-5.26, 6.19, 31.25], [-7.76, 7.24, 30.14], [-3.08, 9.11, 30.58], [-5.07, 4.19, 42.81], [-0.48, 6.51, 42.3], [-1.5, 4.0, 42.01], [-3.67, 2.89, 40.78], [-0.9, 8.3, 40.28], [-2.12, 5.69, 39.9], [-4.31, 4.57, 38.69], [-1.31, 10.1, 38.02], [-0.77, 4.36, 37.88], [-0.29, 10.61, 35.49], [0.25, 4.87, 35.35], [-2.33, 5.59, 34.69], [-4.52, 4.47, 33.38], [-0.18, 6.7, 33.09], [-1.45, 3.98, 32.65], [-3.57, 2.84, 31.28], [-2.14, 11.63, 31.07], [-1.58, 5.91, 30.69]], "largest_force_eV_per_A": 0.038}, "notes_on_the_results": {"warnings": ["The Fermi level has reached r²SCAN's own conduction band, whose carriers hold it back, so the barriers are less sure. The edges are read just behind the relaxed atoms."]}, "run_times": ["structure search with the learned potential PET-MAD and D3 (218 atoms): 237 s on 16 vCPUs (AMD EPYC).", "r²SCAN+rVV10 potentials and edges of a bulk crystal in our DFT code (4 atoms): 5 s on 16 vCPUs (AMD EPYC).", "HSE06 band edges of a bulk crystal in our DFT code (4 atoms): 5 s on 16 vCPUs (AMD EPYC).", "r²SCAN+rVV10 relaxation of a slab in our DFT code, 3 runs (90 to 218 atoms): 167 to 1,050 s each on 16 vCPUs (AMD EPYC, Intel Xeon).", "r²SCAN+rVV10 single point of a slab in our DFT code (218 atoms): 613 s on 60 vCPUs (Intel Xeon).", "r²SCAN+rVV10 single point of a slab in our DFT code, 2 runs (90 to 128 atoms): 77 to 179 s each on 16 vCPUs (AMD EPYC)."]}